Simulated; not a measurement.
{"formula": "RaSrAs6", "space_group": "Cm", "property": "Bader charges", "method": {"name": "r²SCAN+rVV10, with Bader's analysis of the density", "program": "our DFT code", "known_error": "In our tests on over 100 crystals, our DFT code's and VASP's mean charges of an element differed by 0.01 e in the median, and by about 0.3 e at most, in perchlorates, where our DFT code's match a calculation with all the electrons."}, "notes": ["Sites are numbered by element in the order of the structure's list, and are given only where an element's atoms differ by 0.05 e or more.", "A Bader charge is not an oxidation state: in a salt it's usually smaller, and in an alloy it also counts how the atoms share the space.", "Our own script averages the atoms' charges, and gives any maximum of the density on a bond between two like atoms of a non-metal or metalloid to those atoms.", "Electrons between the atoms, as in an electride, count as an atom's unless the density has a maximum there.", "The values leave out spin–orbit coupling.", "The remaining notes are on the crystal's structure and ground state.", "Nearly all the compounds of Ra from which the hull is built are copies of like elements' compounds, so a missing competing phase is likelier than usual."], "caution": "The crystal's structure or ground state is in some doubt; see the notes after the results.", "structure": {"cell": {"a": 10.09, "b": 7.778, "c": 6.022, "beta": 113.04}, "sites": [["Ra", "2a", 0, 0, 0], ["Sr", "2a", 0.3271, 0, 0.6723], ["As", "2a", 0.6588, 0, 0.5385], ["As", "2a", 0.6662, 0, 0.1309], ["As", "4b", 0.0245, 0.2394, 0.5307], ["As", "4b", 0.303, 0.2301, 0.1623]], "relaxed_in": "r²SCAN+rVV10", "starting_structure": "a guess, made by putting other elements into another crystal's structure, with its cell estimated from like compounds, by learned potentials and a fit to DFT's volumes"}, "values": {"mean_charges_e": {"Ra": 1.36, "Sr": 1.46, "As": -0.47}, "charges_of_unlike_sites_e": {"As1": -0.15, "As2": -0.18, "As3": -0.63, "As4": -0.62}, "mean_basin_volumes_Å3": {"Ra": 29.7, "Sr": 20.8, "As": 27.8}}, "ground_state": {"method": "r²SCAN+rVV10", "program": "our DFT code", "energy_above_hull_meV_per_atom": 24, "magnetic_order": "none"}, "notes_on_the_results": {"notes": ["The remaining notes are on the crystal's structure and ground state.", "The ground state's bands, in r²SCAN+rVV10, touch or overlap only slightly, and that functional can close a real gap."]}, "run_times": {"this_property": ["Our DFT code, r²SCAN+rVV10 single point with Bader charges (8 atoms, 384 k-points): 35 s on 16 vCPUs (AMD EPYC)."]}}